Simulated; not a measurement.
{"series": "Adsorption of the chlorosilanes on bare CoSi₂(111), ending in a Si–Co–Si trilayer", "what_changes": "the number of Cl", "about": "These values are gathered from the members' own records, and the series may have further members that aren't given here. A pair of members is compared in the methods that have both. The methods disagree on it if two put it in opposite orders, each by more than any stated margin, and it's otherwise too close to tell if one is within that margin. Signs are counted likewise. A percentage is null where the mean size is within the margin. Agreement between methods doesn't show that they're right.", "quantities": [{"quantity": "adsorption energy, in eV", "methods_and_checks": ["Plane-wave PAW DFT, with one adsorbate in a periodic slab's cell. A learned potential proposed the poses, r²SCAN+rVV10 relaxed the best, and the other functionals took its lowest structure, which they relaxed again on metals and left as it was elsewhere, so another form may be lower in them. Each value is for the lowest structure found in which the adsorbate stays whole, counted from the clean slab and the free adsorbate, and is negative for binding. A member that reacted in every start, or in effect in its lowest structure, is missing. Reactions weren't searched for and no barrier was calculated, so a member with no remark on a lower product may be only metastable too. Members can also differ in their cell, as each one's coverage shows, and unlike surfaces in their slab's thickness and in how fully they're ended."], "members": [{"member": "SiH4", "note": "0.9 per nm²; no bond to the surface; the search also met a lower product of a reaction, at -1.72 eV in r²SCAN+rVV10; its class is unchecked against measurements", "r²SCAN+rVV10": -0.2, "rev-vdW-DF2": -0.2, "vdW-DF2": -0.19}, {"member": "SiH3Cl", "note": "0.9 per nm²; no bond to the surface; the search also met a lower product of a reaction, at -1.51 eV in r²SCAN+rVV10; its class is unchecked against measurements", "r²SCAN+rVV10": -0.29, "rev-vdW-DF2": -0.28, "vdW-DF2": -0.27}, {"member": "SiH2Cl2", "note": "0.9 per nm²; no bond to the surface; the search also met a lower product of a reaction, at -1.48 eV in r²SCAN+rVV10; its class is unchecked against measurements", "r²SCAN+rVV10": -0.36, "rev-vdW-DF2": -0.34, "vdW-DF2": -0.33}, {"member": "SiHCl3", "note": "0.9 per nm²; no bond to the surface; the search also met a lower product of a reaction, at -1.45 eV in r²SCAN+rVV10; its class is unchecked against measurements", "r²SCAN+rVV10": -0.4, "rev-vdW-DF2": -0.37, "vdW-DF2": -0.37}, {"member": "SiCl4", "note": "0.9 per nm²; no bond to the surface; the search also met a lower product of a reaction, at -1.46 eV in r²SCAN+rVV10; its class is unchecked against measurements", "r²SCAN+rVV10": -0.41, "rev-vdW-DF2": -0.38, "vdW-DF2": -0.38}], "agreement": {"margin": 0.05, "all methods": {"on_each_member's_sign": {"agree": 5, "disagree": 0}, "on_each_pair's_order": {"agree": 7, "disagree": 0, "too_close_to_tell": 3}}, "rev-vdW-DF2 against r²SCAN+rVV10": {"on_each_member's_sign": {"agree": 5, "disagree": 0}, "on_each_pair's_order": {"agree": 7, "disagree": 0, "too_close_to_tell": 3}, "mean_difference": 0.018, "mean_absolute_difference_as_percent_of_the_mean_size": 5.4, "mean_absolute_difference_in_changes_between_members_as_percent_of_their_mean_size": 15.1}, "vdW-DF2 against r²SCAN+rVV10": {"on_each_member's_sign": {"agree": 5, "disagree": 0}, "on_each_pair's_order": {"agree": 7, "disagree": 0, "too_close_to_tell": 3}, "mean_difference": 0.024, "mean_absolute_difference_as_percent_of_the_mean_size": 7.2, "mean_absolute_difference_in_changes_between_members_as_percent_of_their_mean_size": 9.4}}}]}